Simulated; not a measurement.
{"formula": "NaBaTaS4", "space_group": "P2_1/c", "property": "orbital make-up of the electronic states", "method": {"name": "r²SCAN+rVV10, with Löwdin's projections of the states", "program": "our DFT code", "known_error": "In our tests on 61 crystals, our DFT code and VASP agreed within 0.05 eV on a centre and 1 point on a share nine times in ten, but another choice of orbitals often changes a share by 10 to 60% of itself, and typically moves a centre by 0.1 eV, or by 0.3 for an early metal's d and 0.7 for a metal's p."}, "notes": ["Our DFT code projects the states on free atoms' orbitals, made orthogonal by Löwdin's method, and our own script averages over energy, so counts and shares are approximate.", "A shell's centre is the mean energy of the middle 80% of its filled states, over all its element's atoms, and its marks are the means around their 10% and 90% points. Its count includes its share of the bonds, so a formally empty shell has one too.", "Energies are from the valence-band top, and states are counted down to −17 eV. A shell may have gaps between its marks, so its centre is a mean and needn't be a level. Weight in a distant band can pull a mark far out, and the centre too.", "The shares of the highest filled and the lowest empty state are means over any states that are degenerate with them. Those within 0.3 eV can differ, since a flatter band nearby can outweigh that state.", "The rest of the states lies in shells that aren't named, such as most elements' outer s, or in no orbital, as between the atoms. Most metals' empty p shells aren't projected on, so their neighbours' counts and shares take in part of that weight.", "The empty d shell of Ba is projected on for the shares, and not for the counts.", "The d shell of Ba is wide enough to take in part of the neighbours' states, so its weight in the filled states can be too high.", "These states are calculated without spin–orbit coupling, which would split Ba 5p and Ta 5d.", "The remaining notes are on the crystal's structure and ground state.", "The gap in r²SCAN+rVV10 is typically 20 to 30% too narrow, by our tests."], "structure": {"cell": {"a": 6.694, "b": 9.445, "c": 12.465, "beta": 110.65}, "sites": [["Na", "4e", 0.2356, 0.1121, 0.4754], ["Ba", "4e", 0.3842, 0.6219, 0.6549], ["Ta", "4e", 0.1141, 0.617, 0.3151], ["S", "4e", 0.1865, 0.074, 0.9313], ["S", "4e", 0.2045, 0.5634, 0.16], ["S", "4e", 0.2392, 0.1607, 0.2391], ["S", "4e", 0.3193, 0.6971, 0.9087]], "relaxed_in": "r²SCAN+rVV10", "starting_structure": "a guess, made by putting other elements into another crystal's structure, and relaxing or resizing it with learned potentials"}, "values": {"filled_shells": {"Ba 5p": {"electrons_per_atom": 6.0, "centre_eV": -11.63, "lower_mark_eV": -12.4, "upper_mark_eV": -10.7}, "Ta 5d": {"electrons_per_atom": 3.7, "centre_eV": null, "lower_mark_eV": null, "upper_mark_eV": -1.4}, "S 3p": {"electrons_per_atom": 4.8, "centre_eV": -1.6, "lower_mark_eV": -2.9, "upper_mark_eV": -0.3}}, "shares_within_0.3_eV_of_the_valence_band_top_percent": {"S 3p": 94, "Ba 5d": 2, "Ta 5d": 2, "the rest": 2}, "shares_within_0.3_eV_of_the_conduction_band_bottom_percent": {"Ta 5d": 56, "S 3p": 23, "Ba 5d": 9, "the rest": 11}, "shares_of_the_highest_filled_state_percent": {"S 3p": 96, "Ba 5d": 1, "the rest": 2}, "shares_of_the_lowest_empty_state_percent": {"Ta 5d": 60, "S 3p": 19, "Ba 5d": 7, "the rest": 15}}, "ground_state": {"method": "r²SCAN+rVV10", "program": "our DFT code", "energy_above_hull_meV_per_atom": 0, "magnetic_order": "none"}, "notes_on_the_results": {"notes": ["Part of Ta 5d lies far down, among the s bands, which pull its lower mark down to −8.5 eV, and can pull its centre too, which comes out at −2.61 eV, so neither is given as a value.", "The highest energy at which Ba 5p holds most of the states is −11.60 eV, with no empty range between that and the next filled states."]}, "run_times": {"this_property": ["Our DFT code, r²SCAN+rVV10 single point with density of states, 2 runs (28 atoms, 36 k-points, 270-point k-mesh for the density of states): 2.2 to 2.5 min each on 16 vCPUs (Intel Xeon).", "Of these, the runs added for the analysis of the shells (methods run: r²SCAN+rVV10) used 35 vCPU-minutes.", "Of these, the runs added for the analysis of the band edges (methods run: r²SCAN+rVV10) used 40 vCPU-minutes.", "A calculation may also rest on runs that weren't added for it."]}}